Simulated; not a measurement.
{"material": "Fd-3m MgAl₂O₄(110) on P4mm BaTiO₃(110)", "family": "junctions of semiconductors and insulators", "design": {"substrate": "BaTiO3", "film": "MgAl2O4", "fit": 1}, "method": "One abrupt interface between two stoichiometric slabs in vacuum, at 0 K, with the film strained to the substrate. Indices are on the axes of each space group's standard setting. Each crystal was relaxed beforehand in r²SCAN+rVV10 in VASP. The learned potential PET-MAD ranked its faces and endings, and with D3 chose the arrangement, and but for magnetic metals and some other magnets set the film's thinning and inner displacements and each slab's far face, which DFT holds as they are. r²SCAN+rVV10 in our DFT code (PAW, 480 eV, dipole correction) relaxed up to 6 Å on each side of the interface, and the same atoms of each slab alone, for up to three pairs of endings. The values are those of the pair with the highest work of separation less the cost of its two cuts, which is the potential's less what the bare slabs gain in DFT. Band edges are those of the unstrained bulk crystals in HSE06, plus any spin–orbit shift from r²SCAN in VASP, lined up by the atoms' potentials in each slab's middle, and followed to the interface along any field there.", "check_against_measurements": {"summary": "The valence offsets were compared with published measurements on 103 pairs, whatever face was measured, and the conduction offsets on 40, many of them derived from measured gaps. They were 0.91 and 0.93 eV off (root mean square). Half of the valence offsets were within 0.38 eV, but 19 missed by over 1 eV, and the worst by 3.9 eV. Sorted afterwards, those with a face that is said to be made neutral by a partly filled plane, or with a warning of a field, did no better than predicting no change, and those with a gap of over 6 eV were about 1.2 eV off. The work and the dipole are unchecked. About a fifth of the library was added after this comparison: most of its magnets, ordered alloys and semimetals, every crystal of over 24 atoms, and those with Pr, Nd or a noble gas.", "properties": {"valence offset": {"bar": "missed, with a mean error in a change of 0.92 eV, against a bar of 0.35 and 1.76 for predicting no change", "least_change_taken_as_resolved": "0.95 eV"}, "conduction offset": {"bar": "missed, with a mean error in a change of 0.70 eV, against a bar of 0.35 and 1.42 for predicting no change", "least_change_taken_as_resolved": "0.95 eV"}}}, "known_limit": "Our DFT code often warns that a k-mesh, which is shifted off Γ, lacks the crystal's symmetry. For 107 bulk crystals with that warning, the HSE06 gaps were within 0.1 eV of VASP's. Its effect on the slabs is untested.", "warnings": ["Nothing tests how far the two crystals would react in time, or whether this interface could be grown. Other faces, endings or oxygen contents can give very different values."], "caution": "Some of these results are doubtful; see the notes after them.", "substrate": {"formula": "BaTiO3", "space_group": "P4mm", "lattice_lengths_A": [3.976, 3.976, 4.038], "face": "(110)", "cells_in_the_ending": 1, "outer_planes_before_relaxing": "O, BaTiO at 1.4 Å, O₂ at 2.8 Å (the cut goes through a plane of O₂, and leaves it partly filled, with O)", "on_the_relaxed_bare_face": "each element's outermost atom lies at a depth of 0.0 Å for O, 1.0 Å for Ba and 1.2 Å for Ti", "hse06_gap_eV": 3.28, "r2scan_rvv10_gap_without_spin_orbit_coupling_eV": 2.21, "spin_orbit_coupling_included": true, "bare_ionisation_energy_eV": 6.91, "bare_electron_affinity_eV": 3.62}, "film": {"formula": "MgAl2O4", "space_group": "Fd-3m", "lattice_lengths_A": [8.062, 8.062, 8.062], "face": "(110)", "cells_in_the_ending": 1, "outer_planes_before_relaxing": "AlO, O at 0.3 Å, Mg₂Al₂O₄ at 1.6 Å, Al₂O₂ at 2.9 Å (the cut goes through a plane of Al₂O₂, and leaves it partly filled, with AlO)", "on_the_relaxed_bare_face": "each element's outermost atom lies at a depth of 0.0 Å for O, 0.3 Å for Al and 1.2 Å for Mg", "note": "The lattice lengths are the unstrained crystal's, and the bare levels the strained film's.", "hse06_gap_eV": 7.27, "r2scan_rvv10_gap_without_spin_orbit_coupling_eV": 6.22, "spin_orbit_coupling_included": false, "bare_ionisation_energy_eV": 7.96, "bare_electron_affinity_eV": 0.69}, "fit": "1 cell of MgAl₂O₄(110) on 2 of BaTiO₃(110), with [1-10] along [1-10], in 45.4 Å² and 168 atoms; the film is strained by +0.2% and −1.4% in the plane and +0.2% along its normal", "values": {"valence_offset_eV": -0.53, "conduction_offset_eV": 3.45, "work_of_separation_J_per_m2": 2.73, "shortest_distance_across_A": 1.83, "interface_dipole_eV": 0.52, "alignment": "straddling (type I), with the lower conduction edge in BaTiO₃ and the higher valence edge in BaTiO₃"}, "standard_errors": {}, "definitions": {"valence_offset_eV": "The film's valence edge less the substrate's.", "conduction_offset_eV": "The film's conduction edge less the substrate's.", "work_of_separation_J_per_m2": "The energy to part the interface into two relaxed slabs, with the film still strained.", "shortest_distance_across_A": "The shortest distance between an atom of the substrate and one of the film.", "interface_dipole_eV": "How far joining raises the film's levels against the substrate's, from where a common vacuum level puts them."}, "search": ["the learned potential PET-MAD, with D3's dispersion, relaxed 32 placings, and has a work of separation of 2.84 J/m² for this one", "BaTiO₃ ends, before relaxing and in one cell of its face, in O, BaTiO at 1.4 Å, O₂ at 2.8 Å (the cut goes through a plane of O₂, and leaves it partly filled, with O)", "MgAl₂O₄ ends, before relaxing and in one cell of its face, in AlO, O at 0.3 Å, Mg₂Al₂O₄ at 1.6 Å, Al₂O₂ at 2.9 Å (the cut goes through a plane of Al₂O₂, and leaves it partly filled, with AlO)"], "other_endings": [], "bonding": "shortest distance across 1.83 Å (Al–O, the film's atom first); contacts within 1.17 times their covalent radii and 0.7 Å of both atoms' shortest: Al–O 4.4 per nm² at 1.83–1.88 Å, Mg–O 2.2 per nm² at 1.96 Å, O–Ti 4.4 per nm² at 1.97–2.05 Å, O–Ba 4.4 per nm² at 2.71–3.21 Å, Mg–Ba 2.2 per nm² at 3.40 Å", "structure": {"cell_A": [[0.0, 5.623, 0.0], [-8.076, 0.0, 0.0], [0.0, 0.0, 53.76]], "symbols": "O Ba Ti O O O Ba Ti O O O Ba Ti O O O Ba Ti O O O Ba Ti O O O Ba Ti O O O Ba Ti O O O Ba Ti O O O Ba Ti O O O Ba Ti O O O Ba Ti O O O Ba Ti O O O Ba Ti O O O Ba Ti O O O Al O Mg Mg Al Al O O O O O O Al Al O O Mg Mg Al Al O O O O O O Al Al O O Mg Mg Al Al O O O O O O Al Al O O Mg Mg Al Al O O O O O O Al Al O O Mg Mg Al Al O O O O O O Al Al O O Mg Mg Al Al O O O O O O Al Al O O Mg Mg Al Al O O O O O Al O", "substrate_atoms": 70, "positions_from_the_learned_potential_A": [[-2.06, 1.4, 7.1], [-4.04, 5.62, 8.12], [-1.98, 2.59, 8.36], [-0.07, 2.93, 8.28], [-2.08, 4.35, 9.6], [-2.05, 1.46, 9.77], [-4.02, 2.79, 11.12], [-1.93, 5.54, 11.07], [-0.09, 5.61, 11.07], [-2.06, 1.41, 12.5], [-2.06, 4.22, 12.5], [-4.03, 0.0, 13.91], [-1.95, 2.81, 13.91], [-0.08, 2.81, 13.91], [-2.06, 4.22, 15.31], [-2.06, 1.41, 15.31], [-4.03, 2.81, 16.72], [-1.95, 0.0, 16.72], [-0.08, 0.0, 16.72], [-2.06, 1.41, 18.12], [-2.06, 4.22, 18.12], [-4.03, 0.0, 19.53], [-1.95, 2.81, 19.53], [-0.08, 2.81, 19.53], [-2.07, 4.24, 20.96], [-2.07, 1.44, 20.94], [-4.04, 2.81, 22.33], [-1.99, 5.57, 22.33], [-0.13, 0.02, 22.35], [-2.05, 1.47, 23.79], [-2.09, 4.29, 23.81], [-4.06, 5.61, 25.47], [-2.11, 2.7, 25.15], [-0.06, 2.94, 25.23], [-1.97, 1.33, 26.53], [-6.1, 1.4, 7.1], [-0.0, 5.62, 8.12], [-6.02, 2.59, 8.36], [-4.11, 2.93, 8.28], [-6.12, 4.35, 9.6], [-6.09, 1.46, 9.77], [-8.06, 2.79, 11.12], [-5.97, 5.54, 11.07], [-4.13, 5.61, 11.07], [-6.1, 1.41, 12.5], [-6.1, 4.22, 12.5], [-8.06, 0.0, 13.91], [-5.99, 2.81, 13.91], [-4.12, 2.81, 13.91], [-6.1, 4.22, 15.31], [-6.1, 1.41, 15.31], [-8.06, 2.81, 16.72], [-5.99, 0.0, 16.72], [-4.12, 0.0, 16.72], [-6.1, 1.41, 18.12], [-6.1, 4.22, 18.12], [-8.06, 0.0, 19.53], [-5.99, 2.81, 19.53], [-4.12, 2.81, 19.53], [-6.09, 4.26, 20.95], [-6.1, 1.45, 20.91], [-8.06, 2.83, 22.34], [-5.94, 5.59, 22.36], [-4.09, 0.04, 22.35], [-6.11, 1.49, 23.69], [-6.07, 4.31, 23.74], [-0.01, 0.14, 24.99], [-5.95, 2.72, 25.17], [-4.06, 2.83, 25.16], [-6.17, 1.38, 26.36], [-6.52, 4.53, 46.66], [-8.07, 3.85, 46.33], [-1.79, 3.77, 46.46], [-5.08, 3.79, 45.46], [-6.93, 0.66, 45.4], [-2.11, 2.42, 45.18], [-2.11, 4.99, 45.04], [-0.26, 5.04, 45.0], [-3.85, 5.2, 45.15], [-0.02, 2.33, 45.38], [-3.89, 2.26, 45.25], [-1.84, 3.62, 43.83], [-2.1, 0.95, 44.1], [-4.07, 0.93, 43.95], [-8.03, 3.7, 43.7], [-6.16, 3.7, 43.71], [-5.94, 0.88, 43.73], [-1.01, 0.88, 42.44], [-3.07, 3.69, 42.35], [-6.0, 5.1, 42.41], [-6.02, 2.28, 42.43], [-4.14, 2.13, 42.42], [-7.92, 2.41, 42.39], [-4.12, 5.27, 42.4], [-7.93, 4.96, 42.34], [-5.91, 0.88, 41.13], [-6.14, 3.69, 41.13], [-8.04, 3.69, 40.98], [-4.0, 0.88, 40.98], [-2.1, 0.88, 40.83], [-1.87, 3.69, 40.83], [-5.03, 3.69, 39.55], [-7.02, 0.88, 39.55], [-1.99, 2.28, 39.55], [-1.99, 5.1, 39.55], [-0.08, 4.95, 39.55], [-3.89, 5.24, 39.55], [-0.08, 2.43, 39.55], [-3.89, 2.14, 39.55], [-1.87, 3.69, 38.28], [-2.1, 0.88, 38.28], [-4.0, 0.88, 38.13], [-8.04, 3.69, 38.13], [-6.14, 3.69, 37.97], [-5.91, 0.88, 37.97], [-0.99, 0.88, 36.7], [-2.98, 3.69, 36.7], [-6.02, 5.1, 36.7], [-6.02, 2.28, 36.7], [-4.12, 2.14, 36.7], [-7.93, 2.43, 36.7], [-4.12, 5.24, 36.7], [-7.93, 4.95, 36.7], [-5.91, 0.88, 35.42], [-6.14, 3.69, 35.42], [-8.04, 3.69, 35.27], [-4.0, 0.88, 35.27], [-2.1, 0.88, 35.12], [-1.87, 3.69, 35.12], [-5.03, 3.69, 33.84], [-7.02, 0.88, 33.84], [-1.99, 2.28, 33.84], [-1.99, 5.1, 33.84], [-0.08, 4.95, 33.84], [-3.89, 5.24, 33.84], [-0.08, 2.43, 33.84], [-3.89, 2.14, 33.84], [-1.87, 3.69, 32.56], [-2.1, 0.88, 32.56], [-4.0, 0.88, 32.41], [-8.04, 3.69, 32.41], [-6.14, 3.69, 32.26], [-5.91, 0.88, 32.26], [-1.0, 0.89, 30.97], [-3.01, 3.69, 30.97], [-6.01, 5.1, 30.99], [-6.01, 2.28, 30.99], [-4.12, 2.13, 31.02], [-7.93, 2.43, 31.01], [-4.11, 5.25, 30.98], [-7.93, 4.96, 31.01], [-5.91, 0.88, 29.71], [-6.16, 3.7, 29.71], [-8.04, 3.69, 29.63], [-4.02, 0.91, 29.48], [-2.05, 0.89, 29.35], [-1.83, 3.7, 29.44], [-5.02, 3.72, 28.14], [-6.93, 0.89, 28.09], [-2.08, 2.31, 28.13], [-2.02, 5.08, 28.22], [-0.1, 5.01, 28.12], [-3.83, 5.22, 28.16], [-0.08, 2.41, 28.22], [-3.86, 2.27, 28.3], [-1.84, 3.89, 26.81], [-7.99, 3.6, 26.94], [-6.25, 4.04, 26.59]], "relaxed_positions_A": [[-2.06, 1.4, 7.1], [-4.04, 5.62, 8.12], [-1.98, 2.59, 8.36], [-0.07, 2.93, 8.28], [-2.08, 4.35, 9.6], [-2.05, 1.46, 9.77], [-4.02, 2.79, 11.12], [-1.93, 5.54, 11.07], [-0.09, 5.61, 11.07], [-2.06, 1.41, 12.5], [-2.06, 4.22, 12.5], [-4.03, 0.0, 13.91], [-1.95, 2.81, 13.91], [-0.08, 2.81, 13.91], [-2.06, 4.22, 15.31], [-2.06, 1.41, 15.31], [-4.03, 2.81, 16.72], [-1.95, 0.0, 16.72], [-0.08, 0.0, 16.72], [-2.06, 1.41, 18.12], [-2.06, 4.22, 18.12], [-4.03, 0.0, 19.53], [-1.95, 2.81, 19.53], [-0.08, 2.81, 19.53], [-2.07, 4.24, 20.96], [-2.07, 1.44, 20.94], [-4.04, 2.82, 22.33], [-1.99, 5.58, 22.33], [-0.12, 0.02, 22.34], [-2.05, 1.47, 23.77], [-2.09, 4.29, 23.81], [-4.06, 5.62, 25.49], [-2.11, 2.71, 25.14], [-0.05, 2.95, 25.22], [-1.96, 1.34, 26.52], [-6.1, 1.4, 7.1], [-0.0, 5.62, 8.12], [-6.02, 2.59, 8.36], [-4.11, 2.93, 8.28], [-6.12, 4.35, 9.6], [-6.09, 1.46, 9.77], [-8.06, 2.79, 11.12], [-5.97, 5.54, 11.07], [-4.13, 5.61, 11.07], [-6.1, 1.41, 12.5], [-6.1, 4.22, 12.5], [-8.06, 0.0, 13.91], [-5.99, 2.81, 13.91], [-4.12, 2.81, 13.91], [-6.1, 4.22, 15.31], [-6.1, 1.41, 15.31], [-8.06, 2.81, 16.72], [-5.99, 0.0, 16.72], [-4.12, 0.0, 16.72], [-6.1, 1.41, 18.12], [-6.1, 4.22, 18.12], [-8.06, 0.0, 19.53], [-5.99, 2.81, 19.53], [-4.12, 2.81, 19.53], [-6.09, 4.25, 20.94], [-6.1, 1.44, 20.91], [-8.05, 2.84, 22.33], [-5.94, 5.6, 22.36], [-4.09, 0.04, 22.34], [-6.11, 1.48, 23.67], [-6.07, 4.31, 23.73], [-0.01, 0.14, 25.0], [-5.95, 2.72, 25.15], [-4.05, 2.83, 25.15], [-6.17, 1.38, 26.35], [-6.51, 4.53, 46.68], [-8.06, 3.84, 46.35], [-1.79, 3.76, 46.48], [-5.08, 3.78, 45.48], [-6.92, 0.66, 45.42], [-2.11, 2.42, 45.2], [-2.11, 4.99, 45.06], [-0.25, 5.04, 45.01], [-3.84, 5.19, 45.16], [-0.01, 2.32, 45.4], [-3.89, 2.25, 45.27], [-1.84, 3.62, 43.85], [-2.09, 0.94, 44.12], [-4.07, 0.93, 43.97], [-8.03, 3.7, 43.71], [-6.16, 3.7, 43.73], [-5.94, 0.88, 43.75], [-1.01, 0.88, 42.46], [-3.06, 3.68, 42.36], [-6.0, 5.1, 42.43], [-6.01, 2.27, 42.44], [-4.13, 2.12, 42.44], [-7.92, 2.4, 42.41], [-4.11, 5.26, 42.42], [-7.93, 4.96, 42.36], [-5.9, 0.87, 41.15], [-6.13, 3.68, 41.15], [-8.04, 3.68, 41.0], [-4.0, 0.87, 41.0], [-2.1, 0.87, 40.85], [-1.87, 3.68, 40.85], [-5.02, 3.68, 39.57], [-7.01, 0.87, 39.57], [-1.98, 2.28, 39.57], [-1.98, 5.09, 39.57], [-0.07, 4.95, 39.57], [-3.89, 5.23, 39.57], [-0.07, 2.42, 39.57], [-3.89, 2.13, 39.57], [-1.87, 3.68, 38.29], [-2.1, 0.87, 38.29], [-4.0, 0.87, 38.14], [-8.04, 3.68, 38.14], [-6.13, 3.68, 37.99], [-5.9, 0.87, 37.99], [-0.98, 0.87, 36.72], [-2.98, 3.68, 36.72], [-6.02, 5.09, 36.71], [-6.02, 2.28, 36.72], [-4.11, 2.13, 36.71], [-7.93, 2.42, 36.71], [-4.11, 5.24, 36.72], [-7.92, 4.94, 36.71], [-5.9, 0.87, 35.44], [-6.13, 3.68, 35.44], [-8.04, 3.68, 35.29], [-4.0, 0.87, 35.29], [-2.1, 0.87, 35.14], [-1.87, 3.68, 35.14], [-5.02, 3.68, 33.86], [-7.01, 0.87, 33.86], [-1.98, 2.28, 33.86], [-1.98, 5.09, 33.86], [-0.07, 4.95, 33.86], [-3.89, 5.23, 33.86], [-0.07, 2.42, 33.86], [-3.89, 2.13, 33.86], [-1.87, 3.68, 32.58], [-2.1, 0.87, 32.58], [-4.0, 0.87, 32.43], [-8.04, 3.68, 32.43], [-6.13, 3.68, 32.28], [-5.9, 0.87, 32.28], [-1.0, 0.88, 30.99], [-3.0, 3.68, 30.99], [-6.0, 5.1, 31.0], [-6.0, 2.28, 31.01], [-4.11, 2.12, 31.02], [-7.92, 2.42, 31.02], [-4.11, 5.24, 30.99], [-7.93, 4.95, 31.01], [-5.91, 0.87, 29.71], [-6.15, 3.69, 29.72], [-8.04, 3.68, 29.64], [-4.02, 0.9, 29.49], [-2.05, 0.88, 29.35], [-1.82, 3.69, 29.44], [-5.02, 3.7, 28.14], [-6.93, 0.88, 28.09], [-2.08, 2.29, 28.13], [-2.02, 5.06, 28.23], [-0.1, 5.0, 28.11], [-3.83, 5.21, 28.16], [-0.08, 2.4, 28.22], [-3.86, 2.25, 28.29], [-1.84, 3.88, 26.8], [-7.98, 3.58, 26.93], [-6.25, 4.04, 26.59]], "largest_force_eV_per_A": 0.011}, "notes_on_the_results": {"warnings": ["BaTiO₃'s bare levels, and so the dipole, are those of its partly filled plane, and may be far from a real surface's. So may the line-up, where the crystals hardly bond.", "MgAl₂O₄'s bare levels, and so the dipole, are those of its partly filled plane, and may be far from a real surface's. So may the line-up, where the crystals hardly bond."]}, "run_times": ["structure search with the learned potential PET-MAD and D3 (168 atoms): 334 s on 16 vCPUs (Intel Xeon).", "r²SCAN+rVV10 potentials and edges of a bulk crystal in our DFT code, 2 runs (5 to 14 atoms): 4 to 7 s each on 16 vCPUs (AMD EPYC, Intel Xeon).", "HSE06 band edges of a bulk crystal in our DFT code, 2 runs (5 to 14 atoms): 11 to 14 s each on 16 vCPUs (Intel Xeon).", "r²SCAN+rVV10 relaxation of a slab in our DFT code, 3 runs (70 to 168 atoms): 49 to 381 s each on 16 vCPUs (AMD EPYC).", "r²SCAN+rVV10 single point of a slab in our DFT code, 3 runs (70 to 168 atoms): 54 to 256 s each on 16 vCPUs (AMD EPYC, Intel Xeon)."]}